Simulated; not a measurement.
{"property": "structure and energy of a dislocation's core", "host": "AlN", "host_structure": "wurtzite", "dislocation": "perfect basal screw dislocation", "burgers_vector": "1/3⟨11-20⟩, 3.11 Å long", "line": "⟨11-20⟩", "form": "glide set, reconstructed with a double period", "series": "The perfect basal screw dislocation by host and by form, and the dislocations of AlN.", "cell": "A periodic cell of 288 atoms, 6.2 Å long along the line, has two straight dislocations of opposite sign. Each lies 15 Å from the nearest other, and the cell was strained to cancel its mean stress, except along the line. They were begun undissociated, and the cell is too small for widely split partials.", "method": "Plane-wave PAW DFT, at 0 K, with no vibrations or spin–orbit coupling. Every run has a cutoff of 330 eV (the middle of its fade, and below the program's default for many elements) and Gaussian smearing of 0.01 eV. r²SCAN relaxed the structures, at its own lattice. The values in HSE06 and a dielectric-dependent r²SCAN hybrid (23.6% exact exchange, which is 1/ε∞ in r²SCAN) are single points on those. Each supercell's energy follows the DFT code's search for lower electronic states, magnetic ones included. Forces are under 0.005 eV/Å on a 1×1×2 k-mesh that is shifted by a quarter step. The final energies and bands are on Γ-centred meshes, of 1×1×6 in r²SCAN, and 1×1×4 in HSE06 and the dielectric-dependent r²SCAN hybrid.", "search": "Classical potentials, fitted to other crystals of this sort or to this one, relaxed 5730 starts from elasticity, some after heating. DFT relaxed 2 of their low or well-known forms. The learned potential PET-MAD then relaxed 320 random leaps from the lowest, and DFT relaxed 1 of its other forms. Only neutral, stoichiometric cells of this period were tried.", "definition": "Energies are for each Å of one dislocation, as the mean of the two. The excess is over the same atoms in the perfect crystal, and depends on this cell. The core's energy is that less the array's anisotropic elastic energy, such that a lone dipole of width d along x has 2 E_core + 2 K ln(d/b). So it depends on the choice of b as the core's radius. The excess volume is the cell's over the crystal's for the same atoms, at the crystal's length along the line. Forms are compared by the core's energy, with r²SCAN's elastic energies in every method.", "known_errors": "This kind of calculation missed its check against measurements. Only 4 of 11 HSE06 level depths were within a factor of 1.5 (median error 61%), and those of partials in CdTe, ZnSe and GaN, which charge each other in these cells, were 680–850% too deep. r²SCAN matched 9 of 11 imaged forms, no better than guessing, missing AlN's edge and GaN's mixed core. Two spacings in CdTe were 1% and 11% too wide. Energies and bond lengths are unchecked. For the lowest forms of 12 partials and Lomer dislocations, a cell with 1.8 times the atoms changed the core's energy by 0.005 eV/Å (2%) on average, and the array's HSE06 gap by 0.05 eV (5%). Split and metallic cores can change several times as much. In 19 random cases, twice as many leaps from another seed found a lower form twice, by up to 0.015 eV/Å (4%), and once missed the first search's, by 0.07 eV/Å (12%). In 58 tests of r²SCAN, PBEsol and RPBE on small cells, these settings gave forces within 0.5% of those at 600 eV with the default cores.", "excess_energy_eV_per_ang": {"r²SCAN": 2.018, "HSE06": 1.986, "dielectric-dependent r²SCAN hybrid": 2.124}, "agreement": "They span 0.138 eV/Å, or 7% of their mean size.", "in_r²SCAN": {"core_energy_eV_per_ang": 1.388, "elastic_energy_eV_per_ang": 0.63, "prefactor_K_eV_per_ang": 0.62, "excess_volume_ang3_per_ang": 2.0, "crystal": {"lattice_ang": {"a": 3.107, "c": 4.978}, "stiffness_GPa": {"C11": 409, "C12": 138, "C13": 106, "C33": 385, "C44": 124}}}, "forms": {"energy_over_r²SCAN's_lowest_form_eV_per_ang": {"shuffle set, in the middle of a six-membered ring (rings as seen along the line)": {"r²SCAN": 0.0, "HSE06": 0.0, "dielectric-dependent r²SCAN hybrid": 0.0}, "glide set, reconstructed with a double period": {"r²SCAN": 0.46, "HSE06": 0.442, "dielectric-dependent r²SCAN hybrid": 0.478}}, "agreement": "No method puts another form more than 0.005 eV/Å below r²SCAN's lowest."}, "Kohn_Sham_levels": {"about": "In eV above the perfect crystal's valence edge, as the potential at the atoms farthest from the cores places it, and at the mesh's k-points. They include the shifts from the array's strain. Where has_gap is false, bands overlap or are partly filled. bands has up to four filled and four empty ones that reach into the gap (in a magnetic cell each is one spin's), each as its lowest and highest level, its filling, and at its end nearest mid-gap its shares within 2.3 bonds of each core (where an even spread gives 0.13).", "r²SCAN": {"crystal's_gap": 4.91, "highest_filled_level": 1.78, "lowest_empty_level": 4.29, "has_gap": true}, "HSE06": {"crystal's_gap": 5.59, "highest_filled_level": 2.04, "lowest_empty_level": 5.14, "has_gap": true, "bands": [[-0.01, 0.06, 1.0, 0.29, 0.27], [0.02, 0.12, 1.0, 0.14, 0.14], [1.53, 2.03, 1.0, 0.48, 0.47], [1.54, 2.04, 1.0, 0.47, 0.48], [5.14, 5.35, 0.0, 0.29, 0.64], [5.15, 5.35, 0.0, 0.64, 0.3], [5.45, 6.47, 0.0, 0.18, 0.18]]}, "dielectric-dependent r²SCAN hybrid": {"crystal's_gap": 6.64, "highest_filled_level": 2.18, "lowest_empty_level": 6.09, "has_gap": true}}, "structure_in_r²SCAN": {"about": "z is along the line, and y normal to (0001). The atoms nearest to a core are given as element, x, y and z in Å from its middle, and Löwdin charge in e (less the cell's mean). Atoms count as bonded within 1.2 times the crystal's bond, and like ones that share no unlike neighbour within 1.22 times their covalent radii's sum and 1.4 bonds (1.5 if both lack a neighbour).", "cell_ang": [[16.29, -14.96, 1.55], [16.19, 14.96, -1.55], [0.0, 0.0, 6.21]], "one of the two cores": {"period_ang": 6.21, "in_6.21_ang_of_line": {"rings_of_3_4_5_or_7_atoms": {"5": 4, "7": 8}, "atoms_without_their_four_usual_neighbours": {"Al bonded to 1 Al and 3 N": 2, "N bonded to 3 Al and 1 N": 2}}, "shortest_and_longest_bonds_ang": {"Al–N": [1.83, 2.02], "N–N": [1.62, 1.62], "Al–Al": [2.64, 2.64]}, "least_and_greatest_bond_angle_deg": [86, 132], "least_and_greatest_Voronoi_volume_percent_over_the_crystal's": [-8.9, 20.6], "atoms": ["Al -0.48 0.35 5.61 0.73", "Al -0.52 0.32 2.97 0.73", "N 0.77 -0.56 2.00 -0.72", "N 0.82 -0.51 0.37 -0.72", "N -2.16 -0.37 6.14 -1.04", "N -0.45 2.15 2.43 -1.05", "N -0.44 2.23 5.56 -1.06", "N -2.24 -0.39 3.03 -1.05", "Al 2.36 0.18 3.01 1.03", "Al 0.62 -2.29 5.66 1.04", "Al 0.61 -2.40 2.39 1.06", "Al 2.49 0.23 0.04 1.06", "Al 0.53 2.70 3.92 1.04", "Al 0.54 2.71 0.84 1.07", "N -0.33 -2.82 3.96 -1.03", "N -0.40 -2.96 0.84 -1.07", "Al -3.09 0.24 1.44 1.05", "N 2.31 2.10 3.46 -1.04", "Al -2.14 -2.28 3.48 1.07", "Al -2.14 -2.28 0.37 1.08", "Al -3.13 0.24 4.57 1.05", "N 2.34 2.12 0.38 -1.05", "N 3.25 -0.40 4.59 -1.04", "N 3.42 -0.40 1.51 -1.07", "Al -2.22 2.76 2.69 1.06", "Al -2.22 2.77 5.81 1.06"]}}, "run_times": ["r²SCAN relaxations of a clean dipole's atoms and cell, in the DFT code, 2 runs (288 atoms): 273 to 291 s each on 8 vCPUs (AMD EPYC).", "r²SCAN single point of a clean dipole, with a search for lower electronic states, in the DFT code (288 atoms): 194 s on 8 vCPUs (AMD EPYC).", "HSE06 single point of a clean dipole, with a search for lower electronic states, in the DFT code (288 atoms): 20 s on one H100.", "dielectric-dependent r²SCAN hybrid single point of a clean dipole, with a search for lower electronic states, in the DFT code (288 atoms): 28 s on one H200.", "a search for other forms of the cores, with the learned potential PET-MAD, 2 runs (288 atoms): 750 to 879 s each on 16 vCPUs (AMD EPYC).", "r²SCAN single point of the perfect supercell, with a search for lower electronic states, in the DFT code (288 atoms): 177 s on 8 vCPUs (AMD EPYC).", "HSE06 single point of the perfect supercell, with a search for lower electronic states, in the DFT code (288 atoms): 19 s on one H200.", "dielectric-dependent r²SCAN hybrid single point of the perfect supercell, with a search for lower electronic states, in the DFT code (288 atoms): 28 s on one H200."]}